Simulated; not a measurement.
{"formula": "Rb3Rh2O4", "space_group": "Cmcm", "property": "effective masses", "method": {"name": "r²SCAN without spin–orbit coupling or phonons, as the bare bands' conductivity masses, averaged over each edge's carriers at 300 K", "program": "The DFT code and BoltzTraP2 26.3.1"}, "notes": ["A carrier's mass is the harmonic mean over directions.", "The distance to the next band is the least at one k-point, among the states within 0.1 eV of the edge.", "The moments are held in their order, which a real crystal may have lost at 300 K. Another order, even of nearly the same energy, can halve or double a heavy mass.", "Values are capped at 50 mₑ. A heavier mass is only rough, and the interpolation's noise can make it far too light.", "The remaining notes are on the crystal's structure and ground state.", "r²SCAN can choose the wrong magnetic order, or give one to a crystal that really has none."], "caution": "Some of these results are doubtful; see the notes after them.", "values": {"electron_mass_mₑ": 9.9, "electron_masses_by_direction_mₑ": {"along c": 3.5, "along a": "over 50", "along b": "over 50"}, "electron_density_of_states_mass_mₑ": 17, "effective_density_of_conduction_states_at_300_K_per_cm3": 1.8e+21, "distance_to_the_next_conduction_band_of_its_spin_eV": 0.02, "hole_mass_mₑ": 8.5, "hole_masses_by_direction_mₑ": {"along c": 3.4, "along a": 20, "along b": "over 50"}, "hole_density_of_states_mass_mₑ": 16, "effective_density_of_valence_states_at_300_K_per_cm3": 1.6e+21, "distance_to_the_next_valence_band_of_its_spin_eV": 0.0}, "structure": {"cell": {"a": 6.342, "b": 10.173, "c": 10.48}, "sites": [["Rb", "4c", 0, 0.2734, 0.25], ["Rb", "8f", 0, 0.3586, 0.5817], ["Rh", "4a", 0, 0, 0], ["Rh", "4c", 0, 0.9306, 0.25], ["O", "16h", 0.2045, 0.095, 0.6073]], "relaxed_in": "r²SCAN", "starting_structure": "a guess, made by putting other elements into another crystal's structure, and relaxing or resizing it with learned potentials"}, "ground_state": {"method": "r²SCAN", "program": "dft", "energy_above_hull_meV_per_atom": 0, "magnetic_order": "antiferromagnetic"}, "notes_on_the_results": {"notes": ["Electrons: 3.49 mₑ along c, 86 along a and 160 along b, with a harmonic mean of 9.86. Their density-of-states mass, with all bands and valleys, is 17.4 mₑ. At the edge's own wavevector, the next band of its spin lies 0.08 eV higher. Among the states within 0.1 eV of the edge, that vertical distance falls to about 0.02 eV.", "Holes: 3.44 mₑ along c, 19.5 along a and 79 along b, with a harmonic mean of 8.45. Their density-of-states mass, with all bands and valleys, is 16.3 mₑ. At the edge's own wavevector, the next band of its spin lies 0.09 eV lower. Among the states within 0.1 eV of the edge, that vertical distance falls to zero.", "The gap of these bands, 0.49 eV, is well under HSE06's, 1.55, but HSE06 can overstate the gaps of such compounds, so either may be the nearer.", "The real crystal may be a metal, without these band edges.", "The magnetic cell is twice as large as the crystal's primitive cell. That folds the bands, so the next band can be the same one, brought from another wavevector.", "A check of the slopes at some points suggests that the interpolation makes the electrons about 9% too heavy.", "The remaining notes are on the crystal's structure and ground state.", "Without a U, the gap in r²SCAN of a compound with moments on an open d shell can be several times too narrow.", "The ground state leaves out spin–orbit coupling, which is strong on Rh, and can change or remove the moments, and with them the order and any gap."], "on_the_method": {"known_error": "We have no test on magnets or on bands as narrow as its electrons' and holes', whose masses depend strongly on the functional, and whose real carriers often hop as small polarons."}}, "run_times": {"this_property": ["r²SCAN single point with band energies, 7 runs (36 atoms, 64 k-points, spin-polarised): from 96 s (bands at 2 k-points) to 10 min (bands at 212 k-points) on 16 vCPUs, summing to 40 min.", "BoltzTraP2, band interpolation and Boltzmann transport (36 atoms, 28 bands, 633 irreducible k-points): 23 s on 4 vCPUs (AMD EPYC).", "Together these used 11 vCPU-hours."]}}